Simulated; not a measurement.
{"material": "Pnma YAlO₃(100) on Fm-3m ZrO₂(110)", "family": "junctions of semiconductors and insulators", "design": {"substrate": "ZrO2 Fm-3m", "film": "YAlO3", "fit": 1}, "method": "One abrupt interface between two stoichiometric slabs in vacuum, at 0 K, with the film strained to the substrate. Indices are on the axes of each space group's standard setting. Each crystal was relaxed beforehand in r²SCAN+rVV10 in VASP. The learned potential PET-MAD ranked its faces and endings, and with D3 chose the arrangement, and but for magnetic metals and some other magnets set the film's thinning and inner displacements and each slab's far face, which DFT holds as they are. r²SCAN+rVV10 in our DFT code (PAW, 480 eV, dipole correction) relaxed up to 6 Å on each side of the interface, and the same atoms of each slab alone, for up to three pairs of endings. The values are those of the pair with the highest work of separation less the cost of its two cuts, which is the potential's less what the bare slabs gain in DFT. Band edges are those of the unstrained bulk crystals in HSE06, plus any spin–orbit shift from r²SCAN in VASP, lined up by the atoms' potentials in each slab's middle, and followed to the interface along any field there.", "check_against_measurements": {"summary": "The valence offsets were compared with published measurements on 103 pairs, whatever face was measured, and the conduction offsets on 40, many of them derived from measured gaps. They were 0.91 and 0.93 eV off (root mean square). Half of the valence offsets were within 0.38 eV, but 19 missed by over 1 eV, and the worst by 3.9 eV. Sorted afterwards, those with a face that is said to be made neutral by a partly filled plane, or with a warning of a field, did no better than predicting no change, and those with a gap of over 6 eV were about 1.2 eV off. The work and the dipole are unchecked. About a fifth of the library was added after this comparison: most of its magnets, ordered alloys and semimetals, every crystal of over 24 atoms, and those with Pr, Nd or a noble gas.", "properties": {"valence offset": {"bar": "missed, with a mean error in a change of 0.92 eV, against a bar of 0.35 and 1.76 for predicting no change", "least_change_taken_as_resolved": "0.95 eV"}, "conduction offset": {"bar": "missed, with a mean error in a change of 0.70 eV, against a bar of 0.35 and 1.42 for predicting no change", "least_change_taken_as_resolved": "0.95 eV"}}}, "known_limit": "Our DFT code often warns that a k-mesh, which is shifted off Γ, lacks the crystal's symmetry. For 107 bulk crystals with that warning, the HSE06 gaps were within 0.1 eV of VASP's. Its effect on the slabs is untested.", "warnings": ["Nothing tests how far the two crystals would react in time, or whether this interface could be grown. Other faces, endings or oxygen contents can give very different values."], "substrate": {"formula": "ZrO2", "space_group": "Fm-3m", "lattice_lengths_A": [5.081, 5.081, 5.081], "face": "(110)", "cells_in_the_ending": 1, "outer_planes_before_relaxing": "ZrO₂, ZrO₂ at 1.8 Å", "on_the_relaxed_bare_face": "each element's outermost atom lies at a depth of 0.0 Å for O and 0.3 Å for Zr", "hse06_gap_eV": 5.0, "r2scan_rvv10_gap_without_spin_orbit_coupling_eV": 3.89, "spin_orbit_coupling_included": true, "bare_ionisation_energy_eV": 6.54, "bare_electron_affinity_eV": 1.55}, "film": {"formula": "YAlO3", "space_group": "Pnma", "lattice_lengths_A": [5.308, 7.359, 5.168], "face": "(100)", "cells_in_the_ending": 1, "outer_planes_before_relaxing": "O₂, YAl₂O at 1.0 Å, YO at 1.3 Å, O₂ at 2.2 Å", "on_the_relaxed_bare_face": "each element's outermost atom lies at a depth of 0.0 Å for O, 0.6 Å for Y and 1.0 Å for Al", "note": "The lattice lengths are the unstrained crystal's, and the bare levels the strained film's.", "hse06_gap_eV": 7.36, "r2scan_rvv10_gap_without_spin_orbit_coupling_eV": 6.24, "spin_orbit_coupling_included": true, "bare_ionisation_energy_eV": 7.87, "bare_electron_affinity_eV": 0.51}, "fit": "1 cell of YAlO₃(100) on 2 of ZrO₂(110), with [001] along [001], in 36.5 Å² and 136 atoms; the film is strained by −1.7% and −2.4% in the plane and +1.8% along its normal", "values": {"valence_offset_eV": -1.61, "conduction_offset_eV": 0.75, "work_of_separation_J_per_m2": 2.2, "shortest_distance_across_A": 2.14, "interface_dipole_eV": -0.29, "alignment": "straddling (type I), with the lower conduction edge in ZrO₂ and the higher valence edge in ZrO₂"}, "standard_errors": {}, "definitions": {"valence_offset_eV": "The film's valence edge less the substrate's.", "conduction_offset_eV": "The film's conduction edge less the substrate's.", "work_of_separation_J_per_m2": "The energy to part the interface into two relaxed slabs, with the film still strained.", "shortest_distance_across_A": "The shortest distance between an atom of the substrate and one of the film.", "interface_dipole_eV": "How far joining raises the film's levels against the substrate's, from where a common vacuum level puts them."}, "search": ["the learned potential PET-MAD, with D3's dispersion, relaxed 32 placings, and has a work of separation of 2.27 J/m² for this one", "ZrO₂ ends, before relaxing and in one cell of its face, in ZrO₂, ZrO₂ at 1.8 Å", "YAlO₃ ends, before relaxing and in one cell of its face, in O₂, YAl₂O at 1.0 Å, YO at 1.3 Å, O₂ at 2.2 Å"], "other_endings": [], "bonding": "shortest distance across 2.14 Å (Y–O, the film's atom first); contacts within 1.17 times their covalent radii and 0.7 Å of both atoms' shortest: Y–O 2.7 per nm² at 2.14 Å, O–Zr 5.5 per nm² at 2.15 Å", "structure": {"cell_A": [[0.0, 5.081, 0.0], [-7.185, 0.0, 0.0], [0.0, 0.0, 51.2]], "symbols": "Zr O O Zr O O Zr O O Zr O O Zr O O Zr O O Zr O O Zr O O Zr O O Zr O O Zr O O Zr O O Zr O O Zr O O Zr O O Zr O O Zr O O Zr O O Zr O O Zr O O Zr O O Zr O O O O Y O Al Al O Y O O O O Y O Al Al O Y O O O O Y O Al Al O Y O O O O Y O Al Al O Y O O O O Y O Al Al O Y O O O O Y O Al Al O Y O O O O Y O Al Al O Y O O", "substrate_atoms": 66, "positions_from_the_learned_potential_A": [[-3.59, 5.08, 6.82], [-1.8, 1.23, 6.56], [-1.8, 3.86, 6.56], [-1.79, 2.54, 8.21], [-3.59, 3.8, 8.39], [-3.59, 1.27, 8.39], [-3.59, 0.0, 10.26], [-1.8, 1.27, 10.19], [-1.8, 3.82, 10.19], [-1.8, 2.54, 11.98], [-3.59, 3.81, 11.98], [-3.59, 1.27, 11.98], [-3.59, 0.0, 13.77], [-1.8, 1.27, 13.77], [-1.8, 3.81, 13.77], [-1.8, 2.54, 15.57], [-3.59, 3.81, 15.57], [-3.59, 1.27, 15.57], [-3.59, 0.0, 17.36], [-1.8, 1.27, 17.36], [-1.8, 3.81, 17.36], [-1.8, 2.54, 19.16], [-3.59, 3.81, 19.16], [-3.59, 1.27, 19.16], [-3.6, 0.02, 20.91], [-1.8, 1.42, 21.0], [-1.8, 3.98, 20.88], [-1.8, 2.49, 22.87], [-3.54, 3.66, 22.71], [-3.7, 1.15, 22.77], [-3.52, 5.0, 24.37], [-1.8, 1.27, 24.52], [-1.8, 3.85, 24.52], [-7.18, 5.08, 6.82], [-5.39, 1.23, 6.56], [-5.39, 3.86, 6.56], [-5.39, 2.54, 8.21], [-7.18, 3.8, 8.39], [-7.18, 1.27, 8.39], [-0.0, 0.0, 10.26], [-5.39, 1.27, 10.19], [-5.39, 3.82, 10.19], [-5.39, 2.54, 11.98], [0.0, 3.81, 11.98], [0.0, 1.27, 11.98], [0.0, 0.0, 13.77], [-5.39, 1.27, 13.77], [-5.39, 3.81, 13.77], [-5.39, 2.54, 15.57], [0.0, 3.81, 15.57], [0.0, 1.27, 15.57], [0.0, 0.0, 17.36], [-5.39, 1.27, 17.36], [-5.39, 3.81, 17.36], [-5.39, 2.54, 19.16], [0.0, 3.81, 19.16], [0.0, 1.27, 19.16], [-0.0, 0.02, 20.91], [-5.39, 1.43, 20.92], [-5.39, 3.96, 21.0], [-5.39, 2.56, 22.86], [-0.05, 3.66, 22.71], [-7.08, 1.16, 22.77], [-0.07, 5.0, 24.37], [-5.4, 1.39, 24.87], [-5.39, 3.97, 24.44], [-3.72, 1.94, 44.64], [-7.06, 1.94, 44.64], [-1.8, 1.12, 44.05], [-5.39, 4.01, 43.95], [-7.1, 3.46, 43.64], [-3.68, 3.46, 43.64], [-1.8, 3.42, 43.79], [-5.39, 1.08, 43.5], [-3.3, 5.07, 42.64], [-0.3, 5.07, 42.64], [-3.88, 2.58, 42.06], [-6.89, 2.58, 42.06], [-1.8, 3.71, 41.36], [-5.39, 0.63, 41.15], [-7.17, 1.04, 41.03], [-3.6, 1.04, 41.03], [-1.8, 1.46, 40.92], [-5.39, 3.53, 40.66], [-3.28, 4.63, 39.9], [-0.32, 4.63, 39.9], [-3.9, 2.08, 39.41], [-6.87, 2.08, 39.41], [-1.8, 0.98, 38.63], [-5.39, 4.01, 38.42], [-7.18, 3.59, 38.3], [-3.59, 3.59, 38.3], [-1.8, 3.17, 38.19], [-5.39, 1.12, 37.98], [-3.28, 0.02, 37.2], [-0.31, 0.02, 37.2], [-3.91, 2.56, 36.71], [-6.87, 2.56, 36.71], [-1.8, 3.66, 35.93], [-5.39, 0.63, 35.72], [-7.19, 1.05, 35.6], [-3.59, 1.05, 35.6], [-1.8, 1.47, 35.48], [-5.39, 3.52, 35.28], [-3.28, 4.62, 34.49], [-0.31, 4.62, 34.49], [-3.9, 2.08, 34.0], [-6.87, 2.08, 34.01], [-1.8, 0.98, 33.22], [-5.39, 4.01, 33.02], [-7.18, 3.59, 32.9], [-3.59, 3.59, 32.9], [-1.8, 3.17, 32.78], [-5.39, 1.12, 32.58], [-3.28, 0.03, 31.81], [-0.31, 0.03, 31.81], [-3.9, 2.56, 31.29], [-6.88, 2.56, 31.29], [-1.8, 3.65, 30.56], [-5.39, 0.64, 30.31], [-0.01, 1.05, 30.17], [-3.59, 1.05, 30.17], [-1.8, 1.47, 30.03], [-5.39, 3.5, 29.86], [-3.3, 4.59, 29.17], [-0.29, 4.59, 29.17], [-3.89, 2.06, 28.52], [-6.9, 2.06, 28.52], [-1.8, 1.04, 27.69], [-5.39, 3.84, 27.55], [-0.07, 3.67, 27.63], [-3.53, 3.67, 27.64], [-1.8, 3.17, 27.38], [-5.39, 1.06, 26.98], [-3.43, 0.03, 26.53], [-0.17, 0.03, 26.53]], "relaxed_positions_A": [[-3.59, 5.08, 6.82], [-1.8, 1.23, 6.56], [-1.8, 3.86, 6.56], [-1.79, 2.54, 8.21], [-3.59, 3.8, 8.39], [-3.59, 1.27, 8.39], [-3.59, 0.0, 10.26], [-1.8, 1.27, 10.19], [-1.8, 3.82, 10.19], [-1.8, 2.54, 11.98], [-3.59, 3.81, 11.98], [-3.59, 1.27, 11.98], [-3.59, 0.0, 13.77], [-1.8, 1.27, 13.77], [-1.8, 3.81, 13.77], [-1.8, 2.54, 15.57], [-3.59, 3.81, 15.57], [-3.59, 1.27, 15.57], [-3.59, 0.0, 17.36], [-1.8, 1.27, 17.36], [-1.8, 3.81, 17.36], [-1.8, 2.54, 19.16], [-3.59, 3.81, 19.16], [-3.59, 1.27, 19.16], [-3.6, 0.02, 20.91], [-1.8, 1.43, 21.01], [-1.8, 3.99, 20.89], [-1.8, 2.48, 22.88], [-3.55, 3.66, 22.71], [-3.69, 1.15, 22.78], [-3.52, 5.0, 24.38], [-1.8, 1.27, 24.54], [-1.8, 3.85, 24.51], [-7.18, 5.08, 6.82], [-5.39, 1.23, 6.56], [-5.39, 3.86, 6.56], [-5.39, 2.54, 8.21], [-7.18, 3.8, 8.39], [-7.18, 1.27, 8.39], [-0.0, 0.0, 10.26], [-5.39, 1.27, 10.19], [-5.39, 3.82, 10.19], [-5.39, 2.54, 11.98], [0.0, 3.81, 11.98], [0.0, 1.27, 11.98], [0.0, 0.0, 13.77], [-5.39, 1.27, 13.77], [-5.39, 3.81, 13.77], [-5.39, 2.54, 15.57], [0.0, 3.81, 15.57], [0.0, 1.27, 15.57], [0.0, 0.0, 17.36], [-5.39, 1.27, 17.36], [-5.39, 3.81, 17.36], [-5.39, 2.54, 19.16], [0.0, 3.81, 19.16], [0.0, 1.27, 19.16], [0.0, 0.02, 20.91], [-5.39, 1.44, 20.94], [-5.39, 3.97, 21.0], [-5.39, 2.56, 22.87], [-0.04, 3.66, 22.71], [-7.09, 1.15, 22.78], [-0.08, 5.0, 24.38], [-5.39, 1.41, 24.87], [-5.39, 3.99, 24.44], [-3.72, 1.93, 44.65], [-7.06, 1.93, 44.65], [-1.8, 1.11, 44.06], [-5.39, 4.0, 43.96], [-7.1, 3.45, 43.65], [-3.68, 3.45, 43.65], [-1.8, 3.41, 43.79], [-5.39, 1.07, 43.51], [-3.3, 5.06, 42.64], [-0.3, 5.07, 42.64], [-3.89, 2.57, 42.07], [-6.89, 2.57, 42.06], [-1.8, 3.7, 41.37], [-5.39, 0.62, 41.15], [-7.17, 1.03, 41.04], [-3.6, 1.03, 41.04], [-1.8, 1.46, 40.93], [-5.39, 3.52, 40.67], [-3.28, 4.62, 39.91], [-0.32, 4.62, 39.9], [-3.9, 2.07, 39.42], [-6.87, 2.07, 39.42], [-1.8, 0.97, 38.64], [-5.39, 4.0, 38.43], [-7.19, 3.58, 38.31], [-3.59, 3.58, 38.31], [-1.8, 3.16, 38.2], [-5.39, 1.11, 37.99], [-3.28, 0.01, 37.21], [-0.31, 0.01, 37.21], [-3.91, 2.55, 36.72], [-6.87, 2.55, 36.72], [-1.8, 3.65, 35.93], [-5.39, 0.62, 35.73], [-7.19, 1.04, 35.61], [-3.59, 1.04, 35.61], [-1.8, 1.46, 35.49], [-5.39, 3.51, 35.29], [-3.28, 4.61, 34.5], [-0.31, 4.61, 34.5], [-3.9, 2.07, 34.01], [-6.87, 2.07, 34.01], [-1.8, 0.97, 33.23], [-5.39, 4.0, 33.03], [-7.19, 3.58, 32.91], [-3.59, 3.58, 32.91], [-1.8, 3.16, 32.79], [-5.39, 1.11, 32.58], [-3.28, 0.02, 31.81], [-0.31, 0.02, 31.81], [-3.9, 2.55, 31.29], [-6.88, 2.55, 31.29], [-1.8, 3.64, 30.56], [-5.39, 0.64, 30.31], [-0.01, 1.04, 30.18], [-3.59, 1.04, 30.18], [-1.8, 1.47, 30.04], [-5.39, 3.49, 29.86], [-3.3, 4.59, 29.17], [-0.3, 4.59, 29.17], [-3.89, 2.05, 28.52], [-6.89, 2.05, 28.52], [-1.8, 1.02, 27.7], [-5.39, 3.83, 27.55], [-0.07, 3.66, 27.64], [-3.53, 3.67, 27.64], [-1.8, 3.16, 27.38], [-5.39, 1.05, 26.98], [-3.44, 0.02, 26.53], [-0.16, 0.02, 26.53]], "largest_force_eV_per_A": 0.024}, "notes_on_the_results": {"warnings": ["In the slab of YAlO₃, the elements' potentials have shifted from the bulk's by amounts that differ by 0.26 eV, and their mean places its edges."]}, "run_times": ["structure search with the learned potential PET-MAD and D3 (136 atoms): 263 s on 16 vCPUs (AMD EPYC).", "r²SCAN+rVV10 potentials and edges of a bulk crystal in our DFT code, 2 runs (3 to 20 atoms): 3 to 11 s each on 16 vCPUs (AMD EPYC).", "HSE06 band edges of a bulk crystal in our DFT code, 2 runs (3 to 20 atoms): 7 to 8 s each on 16 vCPUs (AMD EPYC, Intel Xeon).", "r²SCAN+rVV10 relaxation of a slab in our DFT code, 3 runs (66 to 136 atoms): 95 to 190 s each on 16 vCPUs (Intel Xeon).", "r²SCAN+rVV10 single point of a slab in our DFT code, 3 runs (66 to 136 atoms): 64 to 116 s each on 16 vCPUs (Intel Xeon)."]}